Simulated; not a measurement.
{"formula": "Ca5Sb4", "space_group": "Cmce", "property": "band gap", "method": {"name": "HSE06, without phonons or spin–orbit coupling, but for the values that name the coupling", "program": "dft"}, "notes": ["HSE06's band edges were sought on its k-mesh, at points where the ground state's bands lie at or near their edges, and where its own levels pointed to a narrower gap. So a place that symmetry doesn't fix is usually taken from those bands, and is only rough.", "The change that spin–orbit coupling makes to the gap is from HSE06 made self-consistent with it.", "Coordinates of k are in the reciprocal axes of the conventional cell."], "values": {"band_gap_eV": 0.3, "gap_type": "indirect", "valence_top_at": "zone-boundary point k = (1, 0, 0)", "conduction_bottom_at": "near k = (0, 0, 0.47)", "least_direct_gap_eV": 0.77, "least_direct_gap_at": "near k = (0, 0.36, 0.1)", "band_gap_with_spin_orbit_eV": 0.28, "least_direct_gap_with_spin_orbit_eV": 0.7}, "structure": {"cell": {"a": 16.181, "b": 8.196, "c": 8.212}, "sites": [["Ca", "4a", 0, 0, 0], ["Ca", "16g", 0.1463, 0.1685, 0.3352], ["Sb", "8d", 0.1986, 0, 0], ["Sb", "8f", 0, 0.1233, 0.6235]], "relaxed_in": "r²SCAN+rVV10", "starting_structure": "a guess, made by putting other elements into another crystal's structure, and relaxing or resizing it with learned potentials"}, "ground_state": {"method": "r²SCAN+rVV10", "program": "dft", "energy_above_hull_meV_per_atom": 0, "band_gap_eV": 0.06, "band_gap_with_spin_orbit_eV": 0.0, "magnetic_order": "none"}, "notes_on_the_results": {"on_the_method": {"known_error": "In our tests on 27 semiconductors to which it gave under 1 eV, HSE06 missed the measured gap by 0.2 eV on average."}}, "run_times": {"this_property": ["HSE06 single point with band energies, 3 runs (18 atoms, 36 k-points): from 56 s (bands at 12 k-points) to 67 s (bands at 13 k-points) on 32 vCPUs (AMD EPYC), summing to 3.0 min.", "HSE06 single point with band energies (18 atoms, 6 k-points, bands at 3 k-points): 26 s on 16 vCPUs (AMD EPYC).", "HSE06+SOC single point with band energies (18 atoms, 6 k-points, bands at 3 k-points): 1.9 min on 32 vCPUs (AMD EPYC).", "Together these used 2.7 vCPU-hours."]}}